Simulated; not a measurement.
{"formula": "Na2BeH4", "space_group": "Pnma", "property": "effective masses", "method": {"name": "r²SCAN without spin–orbit coupling or phonons, as the bare bands' conductivity masses, averaged over each edge's carriers at 300 K", "program": "The DFT code and BoltzTraP2 26.3.1", "known_error": "In our tests against HSE06 with spin–orbit coupling, r²SCAN's mean masses were 8% off for the electrons of 12 semiconductors and 13% off for the holes of nine, which were mostly too light."}, "notes": ["A carrier's mass is the harmonic mean over directions.", "The distance to the next band is the least at one k-point, among the states within 0.1 eV of the edge.", "Coordinates of k are in the reciprocal axes of the conventional cell.", "The remaining notes are on the crystal's structure and ground state.", "The gap in r²SCAN is typically 20 to 30% too narrow, by our tests."], "values": {"electron_mass_mₑ": 0.63, "electron_masses_by_direction_mₑ": {"along a": 0.55, "along c": 0.59, "along b": 0.81}, "electron_density_of_states_mass_mₑ": 1.2, "effective_density_of_conduction_states_at_300_K_per_cm3": 3.2e+19, "conduction_bottom_at": "zone-boundary point k = (0, 0.5, 0.5)", "distance_to_the_next_conduction_band_eV": 0.0, "hole_mass_mₑ": 2.4, "hole_masses_by_direction_mₑ": {"along b": 1.6, "along c": 2.3, "along a": 4.6}, "hole_density_of_states_mass_mₑ": 4.2, "effective_density_of_valence_states_at_300_K_per_cm3": 2.2e+20, "valence_top_at": "near k = (0, 0.22, 0)", "distance_to_the_next_valence_band_eV": 0.0}, "structure": {"cell": {"a": 6.539, "b": 5.021, "c": 8.847}, "sites": [["Na", "4c", 0.0134, 0.25, 0.1855], ["Na", "4c", 0.3443, 0.25, 0.91], ["Be", "4c", 0.2694, 0.25, 0.5784], ["H", "4c", 0.1957, 0.25, 0.4246], ["H", "4c", 0.4868, 0.25, 0.5848], ["H", "8d", 0.1888, 0.0177, 0.6515]], "relaxed_in": "r²SCAN", "starting_structure": "a guess, made by putting other elements into another crystal's structure, and relaxing or resizing it with learned potentials"}, "ground_state": {"method": "r²SCAN", "program": "dft", "energy_above_hull_meV_per_atom": 0, "magnetic_order": "none"}, "notes_on_the_results": {"notes": ["Two bands meet at the conduction bottom, to within 5 meV."]}, "run_times": {"this_property": ["r²SCAN single point with band energies, 6 runs (28 atoms, 36 k-points): from 7 s (bands at 42 k-points) to 13 s (bands at 320 k-points) on 16 vCPUs, summing to 62 s.", "BoltzTraP2, band interpolation and Boltzmann transport (28 atoms, 6 bands, 762 irreducible k-points): 19 s on 4 vCPUs (AMD EPYC).", "Together these used 18 vCPU-minutes."]}}